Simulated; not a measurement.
{"reaction": "Mo(MeCp)(CO)2(NO) + Si(OH)(NH2)3 → Mo(OSi(NH2)3)(CO)2(NO) + MeCpH", "site": "Si(OH)(NH2)3 stands for a silanol on nitride. The surface is silicon nitride.", "what": "Exchange. It breaks Mo–C and H–O, and makes Mo–O and H–C.", "abbreviations": {"MeCpH": "1-methylcyclopentadiene, C6H8", "MeCp": "methylcyclopentadienyl, C6H7"}, "about": "In area-selective deposition, unwanted growth often starts at a few sites or flaws of the surface that should stay bare. This is one first reaction at such a site, of a precursor, a fragment of one, an inhibitor, a co-reactant or a by-product. The second reactant is a small molecule that stands for one site of a surface, and its other groups only cap the bonds that would go on into the solid. It's free in the gas, so it lacks the solid's stiffness, crowding and neighbouring sites, and a cap that bends round and binds can set a value or a trend. Each molecule is taken as a monomer, though some dimerise, as many of Al's do. The entropies and rates are those of two free molecules, so they don't give a chance of sticking to a surface. The reaction was listed by rule, so the same pair may react faster in another way, and its molecules may never have been made. A complex may be held by a cap, and needn't be the lowest. Formulas show which atoms were joined at the start, and no multiple bonds.", "method": {"program": "PySCF 2.15.1, in Gaussian basis sets with density fitting. Elements beyond Kr have scalar-relativistic core potentials, and lighter ones no relativity.", "search": "The learned potential OrbMol-v2 searched each molecule's shapes, conformers and spins. It sought the path from random guesses with the bonds half made, and by drawing the free molecules together, and followed each saddle down on both sides. Isomers of one complex are taken to interconvert freely.", "structures": "The lowest few forms of each molecule and the lowest path's saddles were relaxed in ωB97X-D3(BJ), in def2-TZVP with def2-SVP on C and H. So were that path's intermediates, and the reactants' complex and the deepest one where the potential binds them by over 34 kJ/mol, in one whole spin. That functional also gave the harmonic vibrations (by finite differences), the dipoles, the Mayer bond orders and the Hirshfeld charges, whose free atoms are spherical, spin-restricted Hartree–Fock ones.", "energies": "Single points on those structures in def2-TZVPD, with no counterpoise correction. ωB97M-V is the main method, and each molecule has the spin that is lowest in it. Open shells are unrestricted, and so is a singlet saddle, pair's complex or molecule with a partly filled d shell, where ωB97X-D3(BJ) finds that lower. Those states were tested for stability only in that functional, from which the others start. The d⁰ molecules of Cr, Ru and Os were tested too, unless a doubt says otherwise, but are taken as open shells only where all four functionals prefer that by 8 kJ/mol or more, since exact exchange favours it. Other singlet molecules are restricted and untested. r²SCAN has no exact exchange, and usually puts barriers too low. Spin–orbit coupling is left out, but for the levels of free O, OH and halogen atoms, which are from separate first-order PBE0 runs in our DFT code.", "thermal_terms": "Ideal gases at 1 bar, of rigid rotors with unscaled harmonic vibrations, each in one conformer. The entropy of modes under about 100 cm⁻¹ is damped by Grimme's formula. All the methods share these terms.", "rates": "Transition-state theory from the free reactants over each saddle, with Eckart's tunnelling. That is in series with their meeting, as hard spheres 5 Å across, and with the products' parting, by detailed balance with such a meeting (or for a single product, with its falling apart at kT/h). They're forward rates, in the limit of high pressure, with any complex in a steady state. An error of 10 kJ/mol changes one eightfold at 300 °C. The shared entropies' error can be tenfold too, and isn't in the spread."}, "known_errors": ["Against measurements on small molecules, ωB97M-V missed three of our five marks. Its reaction enthalpies are off by 7 kJ/mol on average (8%) in 27 cases with no transition metal, which passed, and by 20 (24%) in 14 with one, which missed. Its 16 rates of abstraction are off threefold on average, which passed. Its 12 other rates are off twentyfold, and their changes between like cases by 106%, which missed. The worst are its only two of transition metals: Ti(NMe2)4 with NH3 is ten million times too slow, for no known reason, and Fe(CO)4 with H2, which changes spin, 20,000 times too fast. Its 20 activation energies are off by 7 kJ/mol (42%), which missed. In that order CCSD(T), which lacks that Ti case, is off by 6%, 16%, elevenfold, eightfold and 21%. Four more cases have no calculated rate. Nearly all the rates are of silanes and germanes, and none is of Mo, W, Ru, Rh or Ir, nor of an exchange between centres, a silylation, an addition to an oxo or a transfer of O.", "In 47 random cases with a rate, most of them small, a separate search from other random starts gave one over ten times higher in 1 (2%), by 300,000 times, and over ten times lower in 2.", "DFT refines only the potential's lowest saddle for a stage, unless that fails. ", "No site's model was checked against a measurement on a surface. So a small difference between two sites may be chance."], "molecules": {"Mo(MeCp)(CO)2(NO)": {"spin": "singlet", "reacting_bonds": ["Mo–C 2.33 Å, order 0.40; summed over that group's 5 donor atoms, 1.75"], "charges_e": ["Mo +0.35"], "dipole_D": 3.97, "symmetry_number": 1}, "Si(OH)(NH2)3": {"spin": "singlet", "reacting_bonds": ["H–O 0.96 Å, order 0.94"], "dipole_D": 1.44, "symmetry_number": 1}, "Mo(OSi(NH2)3)(CO)2(NO)": {"spin": "singlet", "reacting_bonds": ["Mo–O 2.03 Å, order 0.60"], "charges_e": ["Mo +0.48"], "dipole_D": 5.44, "symmetry_number": 1}, "MeCpH": {"spin": "singlet", "reacting_bonds": ["H–C 1.11 Å, order 0.92"], "dipole_D": 0.74, "symmetry_number": 1}}, "reaction_enthalpy_at_298_K_kJ_mol": {"ωB97M-V": 85.1, "PW6B95-D3(BJ)": 81.2, "PBE0-D3(BJ)": 78.2, "r²SCAN-D4": 69.9, "range": "15.2 kJ/mol, 19% of their mean size", "signs": "agree"}, "of_which_zero_point_kJ_mol": 0.4, "reaction_entropy_at_298_K_J_mol_K": -3.7, "ωB97M-V_reaction_free_energy_at_1_bar_kJ_mol": {"100 °C": 86.8, "200 °C": 87.9, "300 °C": 89.2, "400 °C": 90.7}, "paths": [{"whole_spin": "singlet", "tries": 300, "path": "The lowest found. A lower one may exist.", "stages": [{"saddle_between": "the reactants' complex and the products' complex, by descents on the potential, whose saddle is like this one", "imaginary_mode_cm-1": "1414i", "enthalpy_over_the_free_reactants_at_298_K_kJ_mol": {"ωB97M-V": 67.2, "PW6B95-D3(BJ)": 64.0, "PBE0-D3(BJ)": 52.6, "r²SCAN-D4": 39.8, "range": "27.4 kJ/mol, 49% of their mean size", "signs": "agree"}, "of_which_zero_point_kJ_mol": -6.2, "entropy_at_298_K_J_mol_K": -216.7, "parting": ["Mo–C 2.66 Å, order 0.31; summed over that group's 5 donor atoms, 0.67", "H–O 1.23 Å, order 0.40"], "forming": ["Mo–O 2.19 Å, order 0.41", "H–C 1.42 Å, order 0.47"], "other_bonds_between_the_two": ["Mo–N 2.29 Å, order 0.40"], "charge_on_the_first_reactants_atoms_e": -0.08, "structure_Å": "Mo 0.00 0.00 0.00; C -0.88 -4.21 -2.95; H -1.70 -4.95 -2.96; H 0.06 -4.76 -3.07; H -1.03 -3.56 -3.83; C -0.91 -3.42 -1.67; C 0.04 -3.42 -0.66; H 0.97 -3.99 -0.66; C -0.44 -2.59 0.42; H 0.00 -2.54 1.42; C -1.70 -2.10 0.07; H -2.41 -1.62 0.73; C -1.97 -2.50 -1.30; H -2.97 -2.51 -1.74; C 0.72 1.81 -0.34; O 1.12 2.88 -0.48; C -1.74 0.86 0.52; O -2.70 1.40 0.83; N 0.57 0.15 1.67; O 0.95 0.23 2.77; N 1.35 -1.87 -3.74; H 1.12 -1.78 -4.71; H 1.33 -2.83 -3.44; Si 0.96 -0.62 -2.66; N 1.44 0.84 -3.38; H 0.95 1.71 -3.24; H 2.27 0.93 -3.93; N 1.79 -0.91 -1.10; H 1.91 -1.89 -0.86; H 2.67 -0.43 -1.00; O -0.56 -0.42 -2.08; H -1.29 -1.39 -1.87"}], "lowest_complexes_found": [{"what": "the reactants' complex", "enthalpy_over_the_free_reactants_at_298_K_kJ_mol": {"ωB97M-V": -28.9, "PW6B95-D3(BJ)": -27.9, "PBE0-D3(BJ)": -27.7, "r²SCAN-D4": -26.8, "range": "2.1 kJ/mol, 8% of their mean size", "signs": "agree"}, "entropy_at_298_K_J_mol_K": -186.2, "parting": ["Mo–C 2.34 Å, order 0.37; summed over that group's 5 donor atoms, 1.84", "H–O 0.97 Å, order 0.90"], "forming": ["Mo–O 3.73 Å, order 0.00", "H–C 2.71 Å, order 0.00"], "charge_on_the_first_reactants_atoms_e": 0.06}]}], "rates": {"°C": [100, 200, 300, 400], "log10_rate_constant_cm3_per_molecule_and_s": {"ωB97M-V": [-27.2, -25.1, -23.7, -22.7], "PW6B95-D3(BJ)": [-26.8, -24.8, -23.5, -22.5], "PBE0-D3(BJ)": [-25.2, -23.5, -22.4, -21.6], "r²SCAN-D4": [-23.4, -22.1, -21.2, -20.6], "range": [3.8, 3.0, 2.5, 2.1]}, "ωB97M-V_log10_chance_per_collision": [-17.6, -15.6, -14.3, -13.3], "ωB97M-V_limited_at_300_°C_by": "a saddle", "ωB97M-V_tunnelling_factor_at_the_highest_saddle": [1.0, 1.0, 1.0, 1.0]}, "doubts": ["Some of these results are doubtful; see the notes after them."], "notes_on_the_results": {"doubts": ["In the product the new group has bent back and binds the metal again (Mo–N 2.28 Å, order 0.40), which lowers its enthalpy and entropy. A surface may not allow that, unless it's by a neighbouring group of the site itself.", "The highest saddle is also held by another of the model's groups (Mo–N 2.29 Å, order 0.40). Unless that is a neighbouring group of the site itself, a surface may not offer it, so the saddle may lie too low.", "On the potential the singlet saddle's descent towards the reactants stops in a strained form, about 37 kJ/mol over them. The way between the two wasn't sought, so the barrier may be higher."]}, "run_times": ["search over shapes, conformers and spins, with the learned potential OrbMol-v2, 4 runs (12 to 20 atoms): 25 to 176 s each on 4 vCPUs (AMD EPYC, Intel Xeon).", "ωB97X-D3(BJ) relaxations and vibrations, and single points in four functionals, in PySCF, 2 runs (18 to 20 atoms): 6,483 to 10,627 s each on 16 vCPUs (AMD EPYC).", "ωB97X-D3(BJ) relaxations and vibrations, and single points in four functionals, in PySCF (12 atoms): 212 s on 8 vCPUs (AMD EPYC).", "ωB97X-D3(BJ) relaxations and vibrations, and single points in four functionals, in PySCF (14 atoms): 354 s on 4 vCPUs (AMD EPYC).", "search for a reaction's path, with the learned potential OrbMol-v2, 3 runs (32 atoms): 1,667 to 2,030 s each on 16 vCPUs (AMD EPYC).", "ωB97X-D3(BJ) saddle search and vibrations, and single points in four functionals, in PySCF (32 atoms): 4,814 s on 32 vCPUs (AMD EPYC).", "ωB97X-D3(BJ) relaxation of a complex, its vibrations, and single points in four functionals, in PySCF (32 atoms): 7,944 s on 32 vCPUs (AMD EPYC)."]}